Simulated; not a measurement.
{"formula": "LaMoO4F", "space_group": "P2_1/c", "property": "band gap", "method": {"name": "HSE06, without phonons or spin–orbit coupling, but for the values that name the coupling", "program": "dft"}, "notes": ["HSE06's band edges were sought on its k-mesh, at points where the ground state's bands lie at or near their edges, and where its own levels pointed to a narrower gap. So a place that symmetry doesn't fix is usually taken from those bands, and is only rough.", "Coordinates of k are in the reciprocal axes of the conventional cell."], "structure": {"cell": {"a": 5.408, "b": 12.803, "c": 6.997, "beta": 112.05}, "sites": [["La", "4e", 0.137, 0.0567, 0.2985], ["Mo", "4e", 0.4235, 0.141, 0.8697], ["O", "4e", 0.2014, 0.0677, 0.9571], ["O", "4e", 0.2762, 0.6525, 0.4218], ["O", "4e", 0.3085, 0.2325, 0.29], ["O", "4e", 0.4874, 0.0692, 0.6716], ["F", "4e", 0.0549, 0.598, 0.9619]], "relaxed_in": "r²SCAN", "starting_structure": "a guess, made by putting other elements into another crystal's structure, and relaxing or resizing it with learned potentials"}, "values": {"band_gap_eV": 5.46, "gap_type": "indirect", "valence_top_at": "zone-boundary point k = (0.5, 0, 0)", "conduction_bottom_at": "zone-boundary point k = (0, 0, 0.5)", "least_direct_gap_eV": 5.55, "least_direct_gap_at": "near k = (0.07, 0.06, −0.5)", "band_gap_with_spin_orbit_eV": 5.46}, "ground_state": {"method": "r²SCAN", "program": "dft", "energy_above_hull_meV_per_atom": 9, "band_gap_eV": 4.38, "magnetic_order": "none"}, "notes_on_the_results": {"notes": ["Spin–orbit coupling doesn't change the gap in r²SCAN on this structure, and so is taken not to change HSE06's."], "on_the_method": {"known_error": "In our tests on 35 oxides of early transition metals to which it gave over 4 eV, HSE06's gap was always wider than the measured one, mostly an edge of absorption, by 1.0 eV on average."}}, "run_times": {"this_property": ["HSE06 single point with band energies (28 atoms, 12 k-points, bands at 7 k-points): 31 s on 16 vCPUs (AMD EPYC).", "r²SCAN+SOC single point with band energies (28 atoms, 24 k-points, with a search for the band edges over many further k-points): 36 s on 16 vCPUs (AMD EPYC).", "Together these used 18 vCPU-minutes.", "Of these, the runs added for a study of the band edges with spin–orbit coupling (methods run: r²SCAN+SOC) used 9.6 vCPU-minutes.", "A calculation may also rest on runs that weren't added for it."]}}